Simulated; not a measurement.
{"formula": "Ca4Pd4Ge3", "space_group": "C2/c", "property": "plasma frequency and Fermi velocity", "method": {"name": "r²SCAN", "program": "The DFT code and BoltzTraP2 26.3.1", "known_error": "In our tests on 28 metals, its plasma frequencies missed the measured ones by 13% in the median and were mostly too high, most of all in the magnets Fe and FeSn, at 1.7 and 2.6 times the measured."}, "notes": ["BoltzTraP2 interpolated the bands from 7641 irreducible k-points. The sums over the Fermi surface are at 300 K, without spin–orbit coupling. The plasma frequency is Drude's, unscreened. All electrons are taken to have one mean free path λ, which isn't calculated. Correlations that make electrons heavier are left out."], "caution": "The crystal's structure or ground state is in some doubt; see the notes after the results.", "structure": {"cell": {"a": 21.233, "b": 5.67, "c": 7.95, "beta": 109.5}, "sites": [["Ca", "8f", 0.0673, 0.1388, 0.1712], ["Ca", "8f", 0.1701, 0.3765, 0.9025], ["Pd", "8f", 0.0615, 0.3679, 0.5196], ["Pd", "8f", 0.2227, 0.1407, 0.3183], ["Ge", "4e", 0, 0.6388, 0.25], ["Ge", "8f", 0.1695, 0.1279, 0.5606]], "relaxed_in": "r²SCAN", "starting_structure": "a guess, made by putting other elements into another crystal's structure, and relaxing or resizing it with learned potentials"}, "values": {"plasma_frequency_eV": 2.64, "rms_fermi_velocity_1e5_m_per_s": 3.81, "resistivity_times_mean_free_path_1e-16_ohm_m2": 29.1, "lowest_plasma_frequency_eV": 2.29, "highest_plasma_frequency_eV": 3.1, "resistivity_times_mean_free_path_along_best_axis_1e-16_ohm_m2": 21.4, "resistivity_times_mean_free_path_along_worst_axis_1e-16_ohm_m2": 37.9}, "ground_state": {"method": "r²SCAN", "program": "dft", "energy_above_hull_meV_per_atom": 0, "magnetic_order": "none"}, "notes_on_the_results": {"notes": ["The plasma frequency is 3.10 eV at 8° from [10−1], 2.48 at 26° from the normal to the ab plane and 2.29 along b, with a root mean square of 2.64. On their own k-mesh, these sums have 0.38 states per eV and atom at the Fermi level.", "The resistivity times λ is 21.4 × 10⁻¹⁶ Ω m² at 7° from [10−1], 33.2 at 24° from the normal to the ab plane and 37.9 along b, with a harmonic mean of 29.1.", "The remaining notes are on the crystal's structure and ground state.", "Learned potentials relaxed some other structures of this formula and put them higher, and DFT didn't calculate them, so one may still be lower."]}, "run_times": {"this_property": ["r²SCAN single point with band energies, 25 runs (22 atoms, 135 k-points): from 46 s (bands at 58 k-points) to 3.6 min (bands at 671 k-points) on 16 vCPUs, summing to 51 min.", "BoltzTraP2, band interpolation and Boltzmann transport, 5 runs (22 atoms): from 2 s (9 bands, 58 irreducible k-points) to 41 s (10 bands, 2,684 irreducible k-points) on 4 vCPUs (AMD EPYC), summing to 53 s.", "BoltzTraP2, band interpolation and Boltzmann transport (22 atoms, 10 bands, 7,641 irreducible k-points): 2.5 min on 32 vCPUs (AMD EPYC).", "Together these used 15 vCPU-hours."]}}